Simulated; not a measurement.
{"series": "Thermal ALD from Rh(acac)(cod) and N2H4", "what_changes": "the film or its face", "about": "These values are gathered from the members' own records, and the series may have further members that aren't given here. A pair of members is compared in the methods that have both. The methods disagree on it if two put it in opposite orders, each by more than any stated margin, and it's otherwise too close to tell if one is within that margin. Signs are counted likewise. A percentage is null where the mean size is within the margin. Agreement between methods doesn't show that they're right.", "quantities": [{"quantity": "the lowest temperature at which the film grows, limited or not, in K", "methods_and_checks": ["Our own mean-field simulations of thermal ALD on one face of the film, every 25 °C from 50 to 650 °C, with rate constants from plane-wave DFT: rev-vdW-DF2's structures and vibrations, and each functional's single points. Doses are 10 Pa of the precursor for 2 s and 100 Pa of each co-reactant for 10 s. optB88-vdW is close kin to rev-vdW-DF2, and RPBE has no dispersion, which can give a molecule a false barrier to landing. The model has only the film's own surface and buries free carbon only where a quantity says so, so it can miss the decomposition that ends a real window. It assumes that by-products never return, so that an uphill cycle can run, that a dose of Si or B limits itself, and that just one layer of a compound film can react in a cycle, and mixes freely. It also assumes that H and a co-reactant's own species don't crowd the precursor's, though in DFT's layers they do. Many windows rest on that, so a note gives rev-vdW-DF2's value with shared crowding where it differs. Each cycle has its own list of steps, whose choice can change a carbon-bearing precursor's growth hundreds of times, and decide whether there is any. A full layer can jam, since a step's products need their whole size in it, which can give a false lack of growth. Growth can be very sensitive to those sizes: making one residue 7% smaller cut one cycle's a hundredfold, and giving fragments that differ only in H their own sizes, in place of one, moved some onsets by over 200 K, in several functionals alike. Growth counts as the film's where it's near its composition, the precursor doesn't go on depositing with its residues, and no one foreign solid stays favoured, with over one atom a nm² of its foreign elements on the face, through all the doses (in unlimited growth, the precursor's) of the last cycle, or of most of the last ones where they swing. One usually is after some dose, so a real film may be impure. Growth doesn't count as self-limited where a longer dose of the precursor, or of a co-reactant with Al or Zn, was found to raise the deposit steeply, to several layers. All four functionals put every checked deposition from a halide, a carbonyl or RuO4 too far uphill, by about half of its enthalpy's mean size, so a lack of growth, or etching, may be false even where they agree. This model missed our pass mark against published processes (70% of each outcome right, and temperatures within 50 K, better than guessing their median and 75% in order). So did an earlier version, whose cases guided its changes. It ran at its own doses, on flat faces, and is fitted to no case, but wasn't built blind to any. Growth counted, self-limited or not, at any temperature that the paper tried, unless one foreign solid stayed favoured. The figures are rev-vdW-DF2's. Its new cases are too few for a pass. Of 6 processes that grew the metal, it grew it in 3, but all of those are just old cases with one more dose. In 6 that grew an oxide or a nitride, it grew no metal, but nothing else either. For 7 precursors, its temperatures of decomposition were a mean 219 K from the published ones (42% of the absolute temperature; +162 K with its sign), or 120 K (23%; +40 K) if their carbon can become graphite, against 85 K for guessing their median. Many of the published ones are only upper bounds, and one is disputed. On the old cases, which are no test of the changes, it grew the metal in 19 of the 24 that did (RPBE in 4, and rev-vdW-DF2 in 2 if every adsorbate crowds every other), and wrongly in 3 of the 11 that didn't. It was off by 78 K (16%; +58 K) in 18 lowest reported temperatures of growth, against 47 K for guessing, and by 267 K (50%; +255 K) in 8 of decomposition, or 126 K (24%; +37 K) with graphite, against 86 K. Temperatures outside 50 to 650 °C count as those ends, and without graphite 9 of the 15 precursors didn't decompose below 650 °C. Most of the processes that grew the metal burn the ligands of Ru, Rh or Ir, and none confirms the model's growth from a chloride, or of a silicide or an aluminide. The model also missed our pass mark on published processes for Co, Cu, Ni, Pt, W and four nitrides, with no silicide or aluminide among them. They were listed beforehand, but the model was then changed after runs on closely related cycles, and a few weren't calculated. In rev-vdW-DF2 it grew the metal in 13 of 15 that did (7 if every adsorbate crowds every other, and 4 in RPBE), though two of those were only a Cu precursor's own decomposition. The count stayed at 13 until more of nitrogen's steps were added, which made it 14, but that came after these results had been seen, so the gain is no test. It grew the metal in just 2 of 12 more that had been set aside as poorer tests. It grew a conducting nitride in 2 of 10 that did, and only from 450 °C. Of 28 that gave an oxide, another nitride or nothing, it wrongly grew the conductor in 11 (4 with that crowding), and nothing in 14. With O₂ or O₃ as the only co-reactant, all 12 processes of Co, Cu, Ni and W really gave oxides, but it gave the metal in 7. It was off by a mean 122 K (23% of the absolute temperature; +89 K with its sign) in 11 lowest reported temperatures of growth, most of all on the nitrides, against 79 K for guessing their median. In 11 temperatures of decomposition, many only bounds and none on Cu or Ni, it was off by 264 K (51%; +264 K), or 135 K (26%; +84 K) with graphite, against 66 K. Those figures count as 650 °C the 2 that didn't grow below that, and the 7 that didn't decompose (1 with graphite)."], "members": [{"member": "Rh(100)", "note": "None up to 923 K in RPBE. With shared crowding, 773 K. The cycles already deposit from 673 K in optB88-vdW (solid C), and only the favouring of that solid keeps this from counting. How much of it would form wasn't calculated. At 400 °C rev-vdW-DF2 favours solid C after Rh(acac)(cod), by 0.64 eV an atom. The model keeps such atoms on top, for another dose to remove, so a real film may be less pure, or that solid. The precursor's carbon has no sink in the model's main runs, so any that stays shuts the face, and limits the growth by assumption. A lack of deposition by the precursor alone, or a window's upper end, is therefore no sign that it's stable. In the other limit, if its carbon can also become graphite with no barrier, which may be too easy, the precursor alone first goes on depositing at 275 °C in rev-vdW-DF2. Only bare C atoms and chains become graphite, so any other fragments can jam the face, and delay that by over 100 K. At 350 to 400 °C in optB88-vdW the cycles don't settle, but swing, and their mean is given. Such swings need the model's uniform layer, and may not be real.", "rev-vdW-DF2": 673.0, "r²SCAN+rVV10": 698.0, "optB88-vdW": 698.0}, {"member": "Rh(111)", "note": "None up to 923 K in RPBE. With shared crowding, 773 K. The cycles already deposit from 623 K in optB88-vdW (solid C), and only the favouring of that solid keeps this from counting. How much of it would form wasn't calculated. At 375 °C rev-vdW-DF2 favours solid C after Rh(acac)(cod), by 0.76 eV an atom. The model keeps such atoms on top, for another dose to remove, so a real film may be less pure, or that solid. The precursor's carbon has no sink in the model's main runs, so any that stays shuts the face, and limits the growth by assumption. A lack of deposition by the precursor alone, or a window's upper end, is therefore no sign that it's stable. In the other limit, if its carbon can also become graphite with no barrier, which may be too easy, the precursor alone first goes on depositing at 375 °C in rev-vdW-DF2. Only bare C atoms and chains become graphite, so any other fragments can jam the face, and delay that by over 100 K. At 350 to 375 °C in optB88-vdW the cycles don't settle, but swing, and their mean is given. Such swings need the model's uniform layer, and may not be real.", "rev-vdW-DF2": 598.0, "r²SCAN+rVV10": 648.0, "optB88-vdW": 648.0}, {"member": "Rh(211)", "note": "None up to 923 K in RPBE. With shared crowding, 673 K. The cycles already deposit from 573 K in rev-vdW-DF2 (solid C) and 598 K in optB88-vdW (solid C), and only the favouring of that solid keeps this from counting. How much of it would form wasn't calculated. At 375 °C rev-vdW-DF2 favours solid C after Rh(acac)(cod), by 0.79 eV an atom. The model keeps such atoms on top, for another dose to remove, so a real film may be less pure, or that solid. In the model all sites are alike, and each fragment and top has the best place that was found, so on this face every site can act as the step's edge, and the terraces have no paths of their own. As the precursor lands, a ligand already lets go of much of its hold on the metal, so its binding includes that, and its first barriers aren't those of the whole molecule. Whether a search finds such a form is partly chance, and can make similar precursors' binding differ by over 2 eV. The precursor's carbon has no sink in the model's main runs, so any that stays shuts the face, and limits the growth by assumption. A lack of deposition by the precursor alone, or a window's upper end, is therefore no sign that it's stable. In the other limit, if its carbon can also become graphite with no barrier, which may be too easy, the precursor alone first goes on depositing at 275 °C in rev-vdW-DF2. Only bare C atoms and chains become graphite, so any other fragments can jam the face, and delay that by over 100 K.", "rev-vdW-DF2": 623.0, "r²SCAN+rVV10": 598.0, "optB88-vdW": 623.0}], "agreement": {"margin": 25.0, "all methods": {"on_each_member's_sign": {"agree": 3, "disagree": 0}, "on_each_pair's_order": {"agree": 2, "disagree": 0, "too_close_to_tell": 1}}, "r²SCAN+rVV10 against rev-vdW-DF2": {"on_each_member's_sign": {"agree": 3, "disagree": 0}, "on_each_pair's_order": {"agree": 2, "disagree": 0, "too_close_to_tell": 1}, "mean_difference": 16.7, "mean_absolute_difference_as_percent_of_the_mean_size": 5.3, "mean_absolute_difference_in_changes_between_members_as_percent_of_their_mean_size": 100.0}, "optB88-vdW against rev-vdW-DF2": {"on_each_member's_sign": {"agree": 3, "disagree": 0}, "on_each_pair's_order": {"agree": 2, "disagree": 0, "too_close_to_tell": 1}, "mean_difference": 25.0, "mean_absolute_difference_as_percent_of_the_mean_size": 4.0, "mean_absolute_difference_in_changes_between_members_as_percent_of_their_mean_size": 66.7}}}, {"quantity": "the lowest temperature at which one dose of the precursor by itself leaves a C atom a nm² in broken ligands, in K", "methods_and_checks": ["Our own mean-field simulations of thermal ALD on one face of the film, every 25 °C from 50 to 650 °C, with rate constants from plane-wave DFT: rev-vdW-DF2's structures and vibrations, and each functional's single points. Doses are 10 Pa of the precursor for 2 s and 100 Pa of each co-reactant for 10 s. optB88-vdW is close kin to rev-vdW-DF2, and RPBE has no dispersion, which can give a molecule a false barrier to landing. The model has only the film's own surface and buries free carbon only where a quantity says so, so it can miss the decomposition that ends a real window. It assumes that by-products never return, so that an uphill cycle can run, that a dose of Si or B limits itself, and that just one layer of a compound film can react in a cycle, and mixes freely. It also assumes that H and a co-reactant's own species don't crowd the precursor's, though in DFT's layers they do. Many windows rest on that, so a note gives rev-vdW-DF2's value with shared crowding where it differs. Each cycle has its own list of steps, whose choice can change a carbon-bearing precursor's growth hundreds of times, and decide whether there is any. A full layer can jam, since a step's products need their whole size in it, which can give a false lack of growth. Growth can be very sensitive to those sizes: making one residue 7% smaller cut one cycle's a hundredfold, and giving fragments that differ only in H their own sizes, in place of one, moved some onsets by over 200 K, in several functionals alike. Growth counts as the film's where it's near its composition, the precursor doesn't go on depositing with its residues, and no one foreign solid stays favoured, with over one atom a nm² of its foreign elements on the face, through all the doses (in unlimited growth, the precursor's) of the last cycle, or of most of the last ones where they swing. One usually is after some dose, so a real film may be impure. Growth doesn't count as self-limited where a longer dose of the precursor, or of a co-reactant with Al or Zn, was found to raise the deposit steeply, to several layers. All four functionals put every checked deposition from a halide, a carbonyl or RuO4 too far uphill, by about half of its enthalpy's mean size, so a lack of growth, or etching, may be false even where they agree. This model missed our pass mark against published processes (70% of each outcome right, and temperatures within 50 K, better than guessing their median and 75% in order). So did an earlier version, whose cases guided its changes. It ran at its own doses, on flat faces, and is fitted to no case, but wasn't built blind to any. Growth counted, self-limited or not, at any temperature that the paper tried, unless one foreign solid stayed favoured. The figures are rev-vdW-DF2's. Its new cases are too few for a pass. Of 6 processes that grew the metal, it grew it in 3, but all of those are just old cases with one more dose. In 6 that grew an oxide or a nitride, it grew no metal, but nothing else either. For 7 precursors, its temperatures of decomposition were a mean 219 K from the published ones (42% of the absolute temperature; +162 K with its sign), or 120 K (23%; +40 K) if their carbon can become graphite, against 85 K for guessing their median. Many of the published ones are only upper bounds, and one is disputed. On the old cases, which are no test of the changes, it grew the metal in 19 of the 24 that did (RPBE in 4, and rev-vdW-DF2 in 2 if every adsorbate crowds every other), and wrongly in 3 of the 11 that didn't. It was off by 78 K (16%; +58 K) in 18 lowest reported temperatures of growth, against 47 K for guessing, and by 267 K (50%; +255 K) in 8 of decomposition, or 126 K (24%; +37 K) with graphite, against 86 K. Temperatures outside 50 to 650 °C count as those ends, and without graphite 9 of the 15 precursors didn't decompose below 650 °C. Most of the processes that grew the metal burn the ligands of Ru, Rh or Ir, and none confirms the model's growth from a chloride, or of a silicide or an aluminide. The model also missed our pass mark on published processes for Co, Cu, Ni, Pt, W and four nitrides, with no silicide or aluminide among them. They were listed beforehand, but the model was then changed after runs on closely related cycles, and a few weren't calculated. In rev-vdW-DF2 it grew the metal in 13 of 15 that did (7 if every adsorbate crowds every other, and 4 in RPBE), though two of those were only a Cu precursor's own decomposition. The count stayed at 13 until more of nitrogen's steps were added, which made it 14, but that came after these results had been seen, so the gain is no test. It grew the metal in just 2 of 12 more that had been set aside as poorer tests. It grew a conducting nitride in 2 of 10 that did, and only from 450 °C. Of 28 that gave an oxide, another nitride or nothing, it wrongly grew the conductor in 11 (4 with that crowding), and nothing in 14. With O₂ or O₃ as the only co-reactant, all 12 processes of Co, Cu, Ni and W really gave oxides, but it gave the metal in 7. It was off by a mean 122 K (23% of the absolute temperature; +89 K with its sign) in 11 lowest reported temperatures of growth, most of all on the nitrides, against 79 K for guessing their median. In 11 temperatures of decomposition, many only bounds and none on Cu or Ni, it was off by 264 K (51%; +264 K), or 135 K (26%; +84 K) with graphite, against 66 K. Those figures count as 650 °C the 2 that didn't grow below that, and the 7 that didn't decompose (1 with graphite)."], "members": [{"member": "Rh(100)", "note": "None up to 923 K in RPBE. Perhaps lower in rev-vdW-DF2, r²SCAN+rVV10 and optB88-vdW. The precursor's carbon has no sink in the model's main runs, so any that stays shuts the face, and limits the growth by assumption. A lack of deposition by the precursor alone, or a window's upper end, is therefore no sign that it's stable. In the other limit, if its carbon can also become graphite with no barrier, which may be too easy, the precursor alone first goes on depositing at 275 °C in rev-vdW-DF2. Only bare C atoms and chains become graphite, so any other fragments can jam the face, and delay that by over 100 K.", "rev-vdW-DF2": 323.0, "r²SCAN+rVV10": 323.0, "optB88-vdW": 323.0}, {"member": "Rh(111)", "note": "None up to 923 K in RPBE. Perhaps lower in rev-vdW-DF2, r²SCAN+rVV10 and optB88-vdW. The precursor's carbon has no sink in the model's main runs, so any that stays shuts the face, and limits the growth by assumption. A lack of deposition by the precursor alone, or a window's upper end, is therefore no sign that it's stable. In the other limit, if its carbon can also become graphite with no barrier, which may be too easy, the precursor alone first goes on depositing at 375 °C in rev-vdW-DF2. Only bare C atoms and chains become graphite, so any other fragments can jam the face, and delay that by over 100 K.", "rev-vdW-DF2": 323.0, "r²SCAN+rVV10": 323.0, "optB88-vdW": 323.0}, {"member": "Rh(211)", "note": "Perhaps lower in rev-vdW-DF2, r²SCAN+rVV10, optB88-vdW and RPBE. In the model all sites are alike, and each fragment and top has the best place that was found, so on this face every site can act as the step's edge, and the terraces have no paths of their own. As the precursor lands, a ligand already lets go of much of its hold on the metal, so its binding includes that, and its first barriers aren't those of the whole molecule. Whether a search finds such a form is partly chance, and can make similar precursors' binding differ by over 2 eV. The precursor's carbon has no sink in the model's main runs, so any that stays shuts the face, and limits the growth by assumption. A lack of deposition by the precursor alone, or a window's upper end, is therefore no sign that it's stable. In the other limit, if its carbon can also become graphite with no barrier, which may be too easy, the precursor alone first goes on depositing at 275 °C in rev-vdW-DF2. Only bare C atoms and chains become graphite, so any other fragments can jam the face, and delay that by over 100 K.", "rev-vdW-DF2": 323.0, "r²SCAN+rVV10": 323.0, "optB88-vdW": 323.0, "RPBE": 323.0}], "agreement": {"margin": 25.0, "all methods but RPBE": {"on_each_member's_sign": {"agree": 3, "disagree": 0}, "on_each_pair's_order": {"agree": 0, "disagree": 0, "too_close_to_tell": 3}}, "all methods": {"on_each_member's_sign": {"agree": 3, "disagree": 0}, "on_each_pair's_order": {"agree": 0, "disagree": 0, "too_close_to_tell": 3}}, "r²SCAN+rVV10 against rev-vdW-DF2": {"on_each_member's_sign": {"agree": 3, "disagree": 0}, "on_each_pair's_order": {"agree": 0, "disagree": 0, "too_close_to_tell": 3}, "mean_difference": 0.0, "mean_absolute_difference_as_percent_of_the_mean_size": 0.0, "mean_absolute_difference_in_changes_between_members_as_percent_of_their_mean_size": null}, "optB88-vdW against rev-vdW-DF2": {"on_each_member's_sign": {"agree": 3, "disagree": 0}, "on_each_pair's_order": {"agree": 0, "disagree": 0, "too_close_to_tell": 3}, "mean_difference": 0.0, "mean_absolute_difference_as_percent_of_the_mean_size": 0.0, "mean_absolute_difference_in_changes_between_members_as_percent_of_their_mean_size": null}}}, {"quantity": "the lowest temperature at which the precursor by itself goes on depositing if its carbon can also become graphite with no barrier, in K", "methods_and_checks": ["Our own mean-field simulations of thermal ALD on one face of the film, every 25 °C from 50 to 650 °C, with rate constants from plane-wave DFT: rev-vdW-DF2's structures and vibrations, and each functional's single points. Doses are 10 Pa of the precursor for 2 s and 100 Pa of each co-reactant for 10 s. optB88-vdW is close kin to rev-vdW-DF2, and RPBE has no dispersion, which can give a molecule a false barrier to landing. The model has only the film's own surface and buries free carbon only where a quantity says so, so it can miss the decomposition that ends a real window. It assumes that by-products never return, so that an uphill cycle can run, that a dose of Si or B limits itself, and that just one layer of a compound film can react in a cycle, and mixes freely. It also assumes that H and a co-reactant's own species don't crowd the precursor's, though in DFT's layers they do. Many windows rest on that, so a note gives rev-vdW-DF2's value with shared crowding where it differs. Each cycle has its own list of steps, whose choice can change a carbon-bearing precursor's growth hundreds of times, and decide whether there is any. A full layer can jam, since a step's products need their whole size in it, which can give a false lack of growth. Growth can be very sensitive to those sizes: making one residue 7% smaller cut one cycle's a hundredfold, and giving fragments that differ only in H their own sizes, in place of one, moved some onsets by over 200 K, in several functionals alike. Growth counts as the film's where it's near its composition, the precursor doesn't go on depositing with its residues, and no one foreign solid stays favoured, with over one atom a nm² of its foreign elements on the face, through all the doses (in unlimited growth, the precursor's) of the last cycle, or of most of the last ones where they swing. One usually is after some dose, so a real film may be impure. Growth doesn't count as self-limited where a longer dose of the precursor, or of a co-reactant with Al or Zn, was found to raise the deposit steeply, to several layers. All four functionals put every checked deposition from a halide, a carbonyl or RuO4 too far uphill, by about half of its enthalpy's mean size, so a lack of growth, or etching, may be false even where they agree. This model missed our pass mark against published processes (70% of each outcome right, and temperatures within 50 K, better than guessing their median and 75% in order). So did an earlier version, whose cases guided its changes. It ran at its own doses, on flat faces, and is fitted to no case, but wasn't built blind to any. Growth counted, self-limited or not, at any temperature that the paper tried, unless one foreign solid stayed favoured. The figures are rev-vdW-DF2's. Its new cases are too few for a pass. Of 6 processes that grew the metal, it grew it in 3, but all of those are just old cases with one more dose. In 6 that grew an oxide or a nitride, it grew no metal, but nothing else either. For 7 precursors, its temperatures of decomposition were a mean 219 K from the published ones (42% of the absolute temperature; +162 K with its sign), or 120 K (23%; +40 K) if their carbon can become graphite, against 85 K for guessing their median. Many of the published ones are only upper bounds, and one is disputed. On the old cases, which are no test of the changes, it grew the metal in 19 of the 24 that did (RPBE in 4, and rev-vdW-DF2 in 2 if every adsorbate crowds every other), and wrongly in 3 of the 11 that didn't. It was off by 78 K (16%; +58 K) in 18 lowest reported temperatures of growth, against 47 K for guessing, and by 267 K (50%; +255 K) in 8 of decomposition, or 126 K (24%; +37 K) with graphite, against 86 K. Temperatures outside 50 to 650 °C count as those ends, and without graphite 9 of the 15 precursors didn't decompose below 650 °C. Most of the processes that grew the metal burn the ligands of Ru, Rh or Ir, and none confirms the model's growth from a chloride, or of a silicide or an aluminide. The model also missed our pass mark on published processes for Co, Cu, Ni, Pt, W and four nitrides, with no silicide or aluminide among them. They were listed beforehand, but the model was then changed after runs on closely related cycles, and a few weren't calculated. In rev-vdW-DF2 it grew the metal in 13 of 15 that did (7 if every adsorbate crowds every other, and 4 in RPBE), though two of those were only a Cu precursor's own decomposition. The count stayed at 13 until more of nitrogen's steps were added, which made it 14, but that came after these results had been seen, so the gain is no test. It grew the metal in just 2 of 12 more that had been set aside as poorer tests. It grew a conducting nitride in 2 of 10 that did, and only from 450 °C. Of 28 that gave an oxide, another nitride or nothing, it wrongly grew the conductor in 11 (4 with that crowding), and nothing in 14. With O₂ or O₃ as the only co-reactant, all 12 processes of Co, Cu, Ni and W really gave oxides, but it gave the metal in 7. It was off by a mean 122 K (23% of the absolute temperature; +89 K with its sign) in 11 lowest reported temperatures of growth, most of all on the nitrides, against 79 K for guessing their median. In 11 temperatures of decomposition, many only bounds and none on Cu or Ni, it was off by 264 K (51%; +264 K), or 135 K (26%; +84 K) with graphite, against 66 K. Those figures count as 650 °C the 2 that didn't grow below that, and the 7 that didn't decompose (1 with graphite)."], "members": [{"member": "Rh(100)", "note": "No temperature can be given in RPBE. The precursor's carbon has no sink in the model's main runs, so any that stays shuts the face, and limits the growth by assumption. A lack of deposition by the precursor alone, or a window's upper end, is therefore no sign that it's stable. In the other limit, if its carbon can also become graphite with no barrier, which may be too easy, the precursor alone first goes on depositing at 275 °C in rev-vdW-DF2. Only bare C atoms and chains become graphite, so any other fragments can jam the face, and delay that by over 100 K.", "rev-vdW-DF2": 548.0, "r²SCAN+rVV10": 598.0, "optB88-vdW": 548.0}, {"member": "Rh(111)", "note": "No temperature can be given in RPBE. The precursor's carbon has no sink in the model's main runs, so any that stays shuts the face, and limits the growth by assumption. A lack of deposition by the precursor alone, or a window's upper end, is therefore no sign that it's stable. In the other limit, if its carbon can also become graphite with no barrier, which may be too easy, the precursor alone first goes on depositing at 375 °C in rev-vdW-DF2. Only bare C atoms and chains become graphite, so any other fragments can jam the face, and delay that by over 100 K.", "rev-vdW-DF2": 648.0, "r²SCAN+rVV10": 673.0, "optB88-vdW": 723.0}, {"member": "Rh(211)", "note": "No temperature can be given in RPBE. In the model all sites are alike, and each fragment and top has the best place that was found, so on this face every site can act as the step's edge, and the terraces have no paths of their own. As the precursor lands, a ligand already lets go of much of its hold on the metal, so its binding includes that, and its first barriers aren't those of the whole molecule. Whether a search finds such a form is partly chance, and can make similar precursors' binding differ by over 2 eV. The precursor's carbon has no sink in the model's main runs, so any that stays shuts the face, and limits the growth by assumption. A lack of deposition by the precursor alone, or a window's upper end, is therefore no sign that it's stable. In the other limit, if its carbon can also become graphite with no barrier, which may be too easy, the precursor alone first goes on depositing at 275 °C in rev-vdW-DF2. Only bare C atoms and chains become graphite, so any other fragments can jam the face, and delay that by over 100 K.", "rev-vdW-DF2": 548.0, "r²SCAN+rVV10": 623.0, "optB88-vdW": 523.0}], "agreement": {"margin": 25.0, "all methods": {"on_each_member's_sign": {"agree": 3, "disagree": 0}, "on_each_pair's_order": {"agree": 2, "disagree": 0, "too_close_to_tell": 1}}, "r²SCAN+rVV10 against rev-vdW-DF2": {"on_each_member's_sign": {"agree": 3, "disagree": 0}, "on_each_pair's_order": {"agree": 2, "disagree": 0, "too_close_to_tell": 1}, "mean_difference": 50.0, "mean_absolute_difference_as_percent_of_the_mean_size": 8.6, "mean_absolute_difference_in_changes_between_members_as_percent_of_their_mean_size": 50.0}, "optB88-vdW against rev-vdW-DF2": {"on_each_member's_sign": {"agree": 3, "disagree": 0}, "on_each_pair's_order": {"agree": 2, "disagree": 0, "too_close_to_tell": 1}, "mean_difference": 16.7, "mean_absolute_difference_as_percent_of_the_mean_size": 5.7, "mean_absolute_difference_in_changes_between_members_as_percent_of_their_mean_size": 100.0}}}, {"quantity": "the width of the film's window of self-limited growth up to 400 °C, in K (25 for each temperature in it)", "methods_and_checks": ["Our own mean-field simulations of thermal ALD on one face of the film, every 25 °C from 50 to 650 °C, with rate constants from plane-wave DFT: rev-vdW-DF2's structures and vibrations, and each functional's single points. Doses are 10 Pa of the precursor for 2 s and 100 Pa of each co-reactant for 10 s. optB88-vdW is close kin to rev-vdW-DF2, and RPBE has no dispersion, which can give a molecule a false barrier to landing. The model has only the film's own surface and buries free carbon only where a quantity says so, so it can miss the decomposition that ends a real window. It assumes that by-products never return, so that an uphill cycle can run, that a dose of Si or B limits itself, and that just one layer of a compound film can react in a cycle, and mixes freely. It also assumes that H and a co-reactant's own species don't crowd the precursor's, though in DFT's layers they do. Many windows rest on that, so a note gives rev-vdW-DF2's value with shared crowding where it differs. Each cycle has its own list of steps, whose choice can change a carbon-bearing precursor's growth hundreds of times, and decide whether there is any. A full layer can jam, since a step's products need their whole size in it, which can give a false lack of growth. Growth can be very sensitive to those sizes: making one residue 7% smaller cut one cycle's a hundredfold, and giving fragments that differ only in H their own sizes, in place of one, moved some onsets by over 200 K, in several functionals alike. Growth counts as the film's where it's near its composition, the precursor doesn't go on depositing with its residues, and no one foreign solid stays favoured, with over one atom a nm² of its foreign elements on the face, through all the doses (in unlimited growth, the precursor's) of the last cycle, or of most of the last ones where they swing. One usually is after some dose, so a real film may be impure. Growth doesn't count as self-limited where a longer dose of the precursor, or of a co-reactant with Al or Zn, was found to raise the deposit steeply, to several layers. All four functionals put every checked deposition from a halide, a carbonyl or RuO4 too far uphill, by about half of its enthalpy's mean size, so a lack of growth, or etching, may be false even where they agree. This model missed our pass mark against published processes (70% of each outcome right, and temperatures within 50 K, better than guessing their median and 75% in order). So did an earlier version, whose cases guided its changes. It ran at its own doses, on flat faces, and is fitted to no case, but wasn't built blind to any. Growth counted, self-limited or not, at any temperature that the paper tried, unless one foreign solid stayed favoured. The figures are rev-vdW-DF2's. Its new cases are too few for a pass. Of 6 processes that grew the metal, it grew it in 3, but all of those are just old cases with one more dose. In 6 that grew an oxide or a nitride, it grew no metal, but nothing else either. For 7 precursors, its temperatures of decomposition were a mean 219 K from the published ones (42% of the absolute temperature; +162 K with its sign), or 120 K (23%; +40 K) if their carbon can become graphite, against 85 K for guessing their median. Many of the published ones are only upper bounds, and one is disputed. On the old cases, which are no test of the changes, it grew the metal in 19 of the 24 that did (RPBE in 4, and rev-vdW-DF2 in 2 if every adsorbate crowds every other), and wrongly in 3 of the 11 that didn't. It was off by 78 K (16%; +58 K) in 18 lowest reported temperatures of growth, against 47 K for guessing, and by 267 K (50%; +255 K) in 8 of decomposition, or 126 K (24%; +37 K) with graphite, against 86 K. Temperatures outside 50 to 650 °C count as those ends, and without graphite 9 of the 15 precursors didn't decompose below 650 °C. Most of the processes that grew the metal burn the ligands of Ru, Rh or Ir, and none confirms the model's growth from a chloride, or of a silicide or an aluminide. The model also missed our pass mark on published processes for Co, Cu, Ni, Pt, W and four nitrides, with no silicide or aluminide among them. They were listed beforehand, but the model was then changed after runs on closely related cycles, and a few weren't calculated. In rev-vdW-DF2 it grew the metal in 13 of 15 that did (7 if every adsorbate crowds every other, and 4 in RPBE), though two of those were only a Cu precursor's own decomposition. The count stayed at 13 until more of nitrogen's steps were added, which made it 14, but that came after these results had been seen, so the gain is no test. It grew the metal in just 2 of 12 more that had been set aside as poorer tests. It grew a conducting nitride in 2 of 10 that did, and only from 450 °C. Of 28 that gave an oxide, another nitride or nothing, it wrongly grew the conductor in 11 (4 with that crowding), and nothing in 14. With O₂ or O₃ as the only co-reactant, all 12 processes of Co, Cu, Ni and W really gave oxides, but it gave the metal in 7. It was off by a mean 122 K (23% of the absolute temperature; +89 K with its sign) in 11 lowest reported temperatures of growth, most of all on the nitrides, against 79 K for guessing their median. In 11 temperatures of decomposition, many only bounds and none on Cu or Ni, it was off by 264 K (51%; +264 K), or 135 K (26%; +84 K) with graphite, against 66 K. Those figures count as 650 °C the 2 that didn't grow below that, and the 7 that didn't decompose (1 with graphite)."], "members": [{"member": "Rh(100)", "note": "With shared crowding, 0 K. The precursor's own deposition leaves 0 K of rev-vdW-DF2's window if its carbon can also become graphite with no barrier. At 400 °C rev-vdW-DF2 favours solid C after Rh(acac)(cod), by 0.64 eV an atom. The model keeps such atoms on top, for another dose to remove, so a real film may be less pure, or that solid. The precursor's carbon has no sink in the model's main runs, so any that stays shuts the face, and limits the growth by assumption. A lack of deposition by the precursor alone, or a window's upper end, is therefore no sign that it's stable. In the other limit, if its carbon can also become graphite with no barrier, which may be too easy, the precursor alone first goes on depositing at 275 °C in rev-vdW-DF2. Only bare C atoms and chains become graphite, so any other fragments can jam the face, and delay that by over 100 K. At 350 to 400 °C in optB88-vdW the cycles don't settle, but swing, and their mean is given. Such swings need the model's uniform layer, and may not be real.", "rev-vdW-DF2": 25.0, "r²SCAN+rVV10": 0.0, "optB88-vdW": 0.0, "RPBE": 0.0}, {"member": "Rh(111)", "note": "With shared crowding, 0 K. The precursor's own deposition leaves 50 K of rev-vdW-DF2's window if its carbon can also become graphite with no barrier. At 375 °C rev-vdW-DF2 favours solid C after Rh(acac)(cod), by 0.76 eV an atom. The model keeps such atoms on top, for another dose to remove, so a real film may be less pure, or that solid. The precursor's carbon has no sink in the model's main runs, so any that stays shuts the face, and limits the growth by assumption. A lack of deposition by the precursor alone, or a window's upper end, is therefore no sign that it's stable. In the other limit, if its carbon can also become graphite with no barrier, which may be too easy, the precursor alone first goes on depositing at 375 °C in rev-vdW-DF2. Only bare C atoms and chains become graphite, so any other fragments can jam the face, and delay that by over 100 K. At 350 to 375 °C in optB88-vdW the cycles don't settle, but swing, and their mean is given. Such swings need the model's uniform layer, and may not be real.", "rev-vdW-DF2": 100.0, "r²SCAN+rVV10": 50.0, "optB88-vdW": 50.0, "RPBE": 0.0}, {"member": "Rh(211)", "note": "With shared crowding, 25 K. The precursor's own deposition leaves 0 K of rev-vdW-DF2's window if its carbon can also become graphite with no barrier. At 375 °C rev-vdW-DF2 favours solid C after Rh(acac)(cod), by 0.79 eV an atom. The model keeps such atoms on top, for another dose to remove, so a real film may be less pure, or that solid. In the model all sites are alike, and each fragment and top has the best place that was found, so on this face every site can act as the step's edge, and the terraces have no paths of their own. As the precursor lands, a ligand already lets go of much of its hold on the metal, so its binding includes that, and its first barriers aren't those of the whole molecule. Whether a search finds such a form is partly chance, and can make similar precursors' binding differ by over 2 eV. The precursor's carbon has no sink in the model's main runs, so any that stays shuts the face, and limits the growth by assumption. A lack of deposition by the precursor alone, or a window's upper end, is therefore no sign that it's stable. In the other limit, if its carbon can also become graphite with no barrier, which may be too easy, the precursor alone first goes on depositing at 275 °C in rev-vdW-DF2. Only bare C atoms and chains become graphite, so any other fragments can jam the face, and delay that by over 100 K.", "rev-vdW-DF2": 75.0, "r²SCAN+rVV10": 75.0, "optB88-vdW": 75.0, "RPBE": 0.0}], "agreement": {"margin": 25.0, "all methods but RPBE": {"on_each_member's_sign": {"agree": 2, "disagree": 0, "too_close_to_tell": 1}, "on_each_pair's_order": {"agree": 2, "disagree": 0, "too_close_to_tell": 1}}, "all methods": {"on_each_member's_sign": {"agree": 0, "disagree": 0, "too_close_to_tell": 3}, "on_each_pair's_order": {"agree": 0, "disagree": 0, "too_close_to_tell": 3}}, "r²SCAN+rVV10 against rev-vdW-DF2": {"on_each_member's_sign": {"agree": 2, "disagree": 0, "too_close_to_tell": 1}, "on_each_pair's_order": {"agree": 2, "disagree": 0, "too_close_to_tell": 1}, "mean_difference": -25.0, "mean_absolute_difference_as_percent_of_the_mean_size": 37.5, "mean_absolute_difference_in_changes_between_members_as_percent_of_their_mean_size": 66.7}, "optB88-vdW against rev-vdW-DF2": {"on_each_member's_sign": {"agree": 2, "disagree": 0, "too_close_to_tell": 1}, "on_each_pair's_order": {"agree": 2, "disagree": 0, "too_close_to_tell": 1}, "mean_difference": -25.0, "mean_absolute_difference_as_percent_of_the_mean_size": 37.5, "mean_absolute_difference_in_changes_between_members_as_percent_of_their_mean_size": 66.7}, "RPBE against rev-vdW-DF2": {"on_each_member's_sign": {"agree": 0, "disagree": 0, "too_close_to_tell": 3}, "on_each_pair's_order": {"agree": 0, "disagree": 0, "too_close_to_tell": 3}, "mean_difference": -66.7, "mean_absolute_difference_as_percent_of_the_mean_size": 100.0, "mean_absolute_difference_in_changes_between_members_as_percent_of_their_mean_size": 100.0}}}]}